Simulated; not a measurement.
{"formula": "InSbF4", "space_group": "P2_1/c", "property": "Bader charges", "method": {"name": "r²SCAN+rVV10, with Bader's analysis of the density", "program": "our DFT code", "known_error": "In our tests on over 100 crystals, our DFT code's and VASP's mean charges of an element differed by 0.01 e in the median, and by about 0.3 e at most, in perchlorates, where our DFT code's match a calculation with all the electrons."}, "notes": ["A Bader charge is not an oxidation state: in a salt it's usually smaller, and in an alloy it also counts how the atoms share the space.", "Our own script averages the atoms' charges, and gives any maximum of the density on a bond between two like atoms of a non-metal or metalloid to those atoms.", "The values leave out spin–orbit coupling.", "The remaining notes are on the crystal's structure and ground state.", "The gap of a halide in r²SCAN+rVV10 is typically 25 to 35% too narrow, by our tests."], "values": {"mean_charges_e": {"In": 0.93, "Sb": 2.22, "F": -0.79}, "mean_basin_volumes_Å3": {"In": 28.6, "Sb": 18.1, "F": 14.6}}, "structure": {"cell": {"a": 7.058, "b": 6.938, "c": 8.638, "beta": 97.13}, "sites": [["In", "4e", 0.1183, 0.19, 0.4168], ["Sb", "4e", 0.3941, 0.6783, 0.3119], ["F", "4e", 0.113, 0.6173, 0.3154], ["F", "4e", 0.285, 0.5589, 0.7619], ["F", "4e", 0.3375, 0.6277, 0.0886], ["F", "4e", 0.3691, 0.1673, 0.7876]], "relaxed_in": "r²SCAN+rVV10", "starting_structure": "a guess, made by putting other elements into another crystal's structure, and relaxing or resizing it with learned potentials"}, "ground_state": {"method": "r²SCAN+rVV10", "program": "our DFT code", "energy_above_hull_meV_per_atom": 171, "magnetic_order": "none"}, "run_times": {"this_property": ["Our DFT code, r²SCAN+rVV10 single point with Bader charges (24 atoms, 112 k-points): 17 s on 16 vCPUs (AMD EPYC)."]}}